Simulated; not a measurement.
{"subject": "a clean grain boundary", "material": "RhAl (CsCl type)", "boundary": "Σ37 (610)[001] symmetric tilt boundary", "method": "Plane-wave PAW DFT in our DFT code, at 0 K, without vibrations or spin–orbit coupling. The cell is a periodic bicrystal of 120 atoms, with two equivalent boundaries about 15 Å apart. r²SCAN relaxed its atoms (to 0.01 eV/Å, from a shaken start in place of the program's test for saddles) and its third vector, with the other two held at r²SCAN's bulk lattice. The boundary's energy is the bicrystal's excess over the perfect crystal, on the same k-points in the plane. The work of separation is the energy to part one boundary into two faces in the same repeat, so it has no plastic work and no larger reconstruction. The faces are as the cut leaves them, and may keep part of the boundary. They may also be rough, or rebuild within that repeat as they relax. r²SCAN relaxed the faces on a coarser mesh, and their energy is on the bicrystal's. The values in PBEsol and RPBE are single points on r²SCAN's structures, scaled evenly to each method's own bulk volume. The bicrystal's mesh has 64 k-points, a Gaussian smearing of 0.15 eV is extrapolated to none, and the smooth cutoff's middle is 450 eV in r²SCAN, 450 eV in PBEsol and 450 eV in RPBE. The search for lower electronic states was on for these energies.", "search": "Potentials only proposed the structures. 392 trials, many with annealing, varied the grains' slide and the boundary's number of atoms, in repeats of up to 2 coincidence cells, at the crystal's own composition. Most ran on the learned potential NEP89, and the learned potential PET-MAD ranked the best. The first two searches, which were independent, ended on the same energy. r²SCAN relaxed 5 candidates, and this is the lowest that ended soundly, or the simplest within 0.003 J/m² plus 0.7% of it. The cut is the weakest that the potential found in 729 trials, in the boundary's own repeat and a larger one. It tried flat and wavy cuts, and others from annealing which side each atom goes to, on a fitted count of broken bonds.", "lab_check": "Our energies of conducting compounds' boundaries have no lab check, as we found no usable measurement.", "our_tests": "These are of samples from all our crystals. Of 62 boundaries searched again, about three times as long and from other seeds, 4 fell by 3 to 5% in energy and no other by over 1%. In 30, grains 1.7 times as thick changed the energy by 1.3% on average (at most 6.5%), and the excess volume by 0.03 Å (10% of its mean). Relaxing 13 again, with no symmetry and the program's own tolerances and test for saddles, left 12 within 0.5%, while one grain of the other transformed. On six, VASP's r²SCAN was within 3% of our DFT code's in the work of separation, and in the energy within 4%, or 0.003 J/m² for a twin of 0.02.", "doubts": ["Its work of separation is an upper bound, as a larger repeat or a further search may find a weaker cut."], "geometry": {"relation": "The upper grain is the lower one turned by 180° about the boundary's normal.", "disorientation_deg": 18.9, "lower_grain's_directions": {"x": "[001]", "y": "[1-60]"}, "r²SCAN_lattice_constants_A": [2.979, 2.979, 2.979], "in_series": ["symmetric tilt about [001], at 18.9° (the tilt angle, which is 0° on (100))"]}, "boundary_energy_J_m2": {"r²SCAN": 1.326, "PBEsol": 1.291, "RPBE": 1.13}, "work_of_separation_J_m2": {"r²SCAN": 3.66, "PBEsol": 3.89, "RPBE": 3.04}, "agreement": "The methods agree on the sign of the boundary's energy, and span 15% of r²SCAN's value. The methods agree on the sign of the work of separation, and span 23% of r²SCAN's value.", "r²SCAN_plain_faces": {"about": "r²SCAN relaxed the perfect crystal's slab, 14 Å thick or more and in its smallest repeat, at the flat cut on this plane that the potential found weakest. Where the grains' planes differ, it's the mean of their two slabs. They weren't rebuilt, and here lie well above the faces that the boundary's own cut leaves. The work to those faces is the work of that cleaving less the boundary's energy.", "work_of_cleaving_the_perfect_crystal_J_m2": 5.53, "work_of_separation_to_those_faces_J_m2": 4.2}, "r²SCAN_form": {"about": "A bond joins unlike atoms within 3.22 Å, so any between like atoms go uncounted. An atom is disturbed if its nearest shells, of twelve or more atoms, lie, as a root mean square, over a tenth of the shortest bond from their places in either grain. A hole's radius is the distance from its middle to the nearest nucleus. Counts are for one boundary.", "excess_volume_A3_per_A2": 0.38, "repeat_in_coincidence_cells": 1, "repeat's_area_A2": 54.0, "the_boundary's_plane_is": "a mirror", "disturbed_atoms_per_nm2": 31.5, "net_bonds_missing_per_nm2": 7.4, "bonds_cut_in_separation_per_nm2": 37.1, "shortest_distances_A": {"bicrystal": {"Al–Al": 2.62, "Al–Rh": 2.45, "Rh–Rh": 2.59}, "bulk": {"Al–Al": 2.98, "Al–Rh": 2.58, "Rh–Rh": 2.98}}, "roomiest_hole's_radius_A": {"bicrystal": 2.29, "bulk": 1.67}}, "r²SCAN_sites": {"about": "The 12 most disturbed of the boundary's unlike sites, and then the bulk's.", "columns": ["element", "height_over_the_boundary_A", "in_each_repeat", "bonds", "shortest_bond_A", "mean_bond_A", "voronoi_volume_A3"], "rows": [["Al", 0.0, 1, 8, 2.77, 2.83, 17.3], ["Rh", 1.29, 2, 6, 2.45, 2.47, 13.4], ["Al", 1.31, 2, 6, 2.49, 2.52, 14.1], ["Rh", 0.0, 1, 8, 2.68, 2.7, 15.6], ["Rh", 0.0, 1, 8, 2.56, 2.56, 13.2], ["Al", 0.0, 1, 8, 2.51, 2.53, 12.6], ["Rh", 2.22, 2, 8, 2.49, 2.64, 14.3], ["Al", 2.04, 2, 8, 2.46, 2.64, 14.1], ["Al", 0.0, 1, 8, 2.6, 2.61, 13.8], ["Rh", 1.61, 2, 8, 2.6, 2.66, 14.4], ["Al", 1.51, 2, 8, 2.57, 2.65, 14.0], ["Rh", 1.47, 2, 8, 2.51, 2.58, 13.2], ["Rh", "bulk", null, 8, 2.58, 2.58, 13.2], ["Al", "bulk", null, 8, 2.58, 2.58, 13.2]]}, "r²SCAN_other_forms": [{"repeat_in_coincidence_cells": 2, "boundary_energy_J_m2": 1.367, "excess_volume_A3_per_A2": 0.39}, {"repeat_in_coincidence_cells": 2, "boundary_energy_J_m2": 1.426, "excess_volume_A3_per_A2": 0.45}], "r²SCAN_structure": {"about": "The relaxed bicrystal, in Cartesian Å. One boundary lies at z = 15.07, and the other at about 0.", "cell": [[2.979, 0.0, 0.0], [0.0, 18.118, 0.0], [0.0, 0.0, 30.148]], "atoms": ["Al 0.00 10.93 0.00", "Al 0.00 7.91 0.00", "Al 0.00 4.82 0.00", "Rh 1.49 0.30 0.00", "Rh 1.49 15.33 0.00", "Rh 1.49 12.48 1.29", "Al 0.00 1.92 1.31", "Rh 1.49 9.49 1.47", "Al 0.00 16.97 1.51", "Rh 1.49 6.51 1.61", "Al 0.00 14.30 2.04", "Rh 1.49 3.69 2.22", "Al 0.00 11.25 2.79", "Rh 1.49 0.67 2.89", "Al 0.00 8.20 3.03", "Rh 1.49 15.91 3.39", "Al 0.00 5.38 3.44", "Al 0.00 2.47 4.01", "Rh 1.49 13.01 4.02", "Rh 1.49 9.98 4.39", "Al 0.00 17.59 4.61", "Rh 1.49 7.06 4.76", "Al 0.00 14.70 5.14", "Rh 1.49 4.16 5.24", "Al 0.00 11.76 5.63", "Rh 1.49 1.22 5.77", "Al 0.00 8.78 6.05", "Rh 1.49 16.40 6.38", "Al 0.00 5.86 6.48", "Rh 1.49 13.48 6.90", "Al 0.00 2.94 6.96", "Rh 1.49 10.53 7.32", "Al 0.00 0.00 7.54", "Rh 1.49 7.59 7.75", "Al 0.00 15.18 8.11", "Rh 1.49 4.64 8.17", "Al 0.00 12.25 8.59", "Rh 1.49 1.72 8.70", "Al 0.00 9.33 9.02", "Rh 1.49 16.90 9.30", "Al 0.00 6.36 9.45", "Rh 1.49 13.96 9.84", "Al 0.00 3.42 9.94", "Rh 1.49 11.06 10.31", "Al 0.00 0.52 10.47", "Rh 1.49 8.13 10.68", "Rh 1.49 5.11 11.06", "Al 0.00 15.65 11.06", "Al 0.00 12.74 11.64", "Rh 1.49 2.21 11.68", "Al 0.00 9.92 12.05", "Rh 1.49 17.45 12.19", "Al 0.00 6.87 12.28", "Rh 1.49 14.42 12.86", "Al 0.00 3.82 13.04", "Rh 1.49 11.61 13.47", "Al 0.00 1.14 13.57", "Rh 1.49 8.63 13.60", "Al 0.00 16.20 13.76", "Rh 1.49 5.63 13.78", "Al 0.00 7.19 15.07", "Al 0.00 10.21 15.07", "Al 0.00 13.30 15.07", "Rh 1.49 17.82 15.07", "Rh 1.49 2.78 15.07", "Rh 1.49 5.63 16.37", "Al 0.00 16.20 16.38", "Rh 1.49 8.63 16.55", "Al 0.00 1.14 16.58", "Rh 1.49 11.61 16.68", "Al 0.00 3.82 17.11", "Rh 1.49 14.42 17.29", "Al 0.00 6.87 17.87", "Rh 1.49 17.45 17.96", "Al 0.00 9.92 18.10", "Rh 1.49 2.21 18.46", "Al 0.00 12.74 18.51", "Al 0.00 15.65 19.09", "Rh 1.49 5.11 19.09", "Rh 1.49 8.13 19.47", "Al 0.00 0.52 19.68", "Rh 1.49 11.06 19.84", "Al 0.00 3.42 20.21", "Rh 1.49 13.96 20.31", "Al 0.00 6.36 20.70", "Rh 1.49 16.90 20.84", "Al 0.00 9.33 21.13", "Rh 1.49 1.72 21.45", "Al 0.00 12.25 21.56", "Rh 1.49 4.64 21.97", "Al 0.00 15.18 22.04", "Rh 1.49 7.59 22.40", "Al 0.00 0.00 22.61", "Rh 1.49 10.53 22.83", "Al 0.00 2.94 23.18", "Rh 1.49 13.48 23.25", "Al 0.00 5.86 23.66", "Rh 1.49 16.40 23.77", "Al 0.00 8.78 24.09", "Rh 1.49 1.22 24.38", "Al 0.00 11.76 24.52", "Rh 1.49 4.16 24.91", "Al 0.00 14.70 25.01", "Rh 1.49 7.06 25.38", "Al 0.00 17.59 25.54", "Rh 1.49 9.98 25.75", "Rh 1.49 13.01 26.13", "Al 0.00 2.47 26.14", "Al 0.00 5.38 26.71", "Rh 1.49 15.91 26.76", "Al 0.00 8.20 27.12", "Rh 1.49 0.67 27.26", "Al 0.00 11.25 27.35", "Rh 1.49 3.69 27.93", "Al 0.00 14.30 28.11", "Rh 1.49 6.51 28.54", "Al 0.00 16.97 28.64", "Rh 1.49 9.49 28.68", "Al 0.00 1.92 28.84", "Rh 1.49 12.48 28.85"]}, "run_times": ["search for the boundary's low forms, on the learned potential NEP89 (in LAMMPS) and the learned potential PET-MAD, 2 runs: 438 to 510 s each on 16 vCPUs (AMD EPYC).", "r²SCAN relaxation of the bulk, in our DFT code (2 atoms): 17 s on 16 vCPUs (AMD EPYC).", "r²SCAN relaxation of one form of the boundary, with single points of it and of the perfect crystal, in our DFT code, 3 runs (120 to 124 atoms): 235 to 435 s each on 16 vCPUs (AMD EPYC).", "r²SCAN relaxation of one form of the boundary, with single points of it and of the perfect crystal, in our DFT code, 2 runs (240 atoms): 443 to 469 s each on 32 vCPUs (AMD EPYC).", "r²SCAN single points of the bicrystal and the perfect crystal, in our DFT code, 3 runs (120 to 240 atoms): 443 to 2,336 s each on 32 vCPUs (AMD EPYC, Intel Xeon).", "search for the weakest cut, on the learned potential PET-MAD, 2 runs (120 to 240 atoms): 78 to 93 s each on 16 vCPUs (AMD EPYC, Intel Xeon).", "r²SCAN relaxation and single point of the cleaved cell, in our DFT code, 2 runs (120 atoms): 1,457 to 1,665 s each on 32 vCPUs (AMD EPYC, Intel Xeon).", "search for the weakest cut, by annealing on broken bonds and then on the learned potential PET-MAD, 2 runs (120 to 240 atoms): 166 to 189 s each on 16 vCPUs (Intel Xeon).", "r²SCAN relaxation and single point of the cleaved cell, in our DFT code, 2 runs (58 to 120 atoms): 45 to 63 s each on one H100.", "PBEsol relaxation of the bulk, in our DFT code (2 atoms): 13 s on 16 vCPUs (AMD EPYC).", "PBEsol single points of the bicrystal and the perfect crystal, in our DFT code (120 atoms): 386 s on 16 vCPUs (Intel Xeon).", "PBEsol single point of the cleaved cell, in our DFT code (120 atoms): 22 s on one H100.", "RPBE relaxation of the bulk, in our DFT code (2 atoms): 14 s on 16 vCPUs (AMD EPYC).", "RPBE single points of the bicrystal and the perfect crystal, in our DFT code (120 atoms): 235 s on 16 vCPUs (AMD EPYC).", "RPBE single point of the cleaved cell, in our DFT code (120 atoms): 32 s on one H100.", "search for the perfect crystal's weakest flat cut, on the learned potential PET-MAD (58 atoms): 39 s on 8 vCPUs (Intel Xeon)."]}